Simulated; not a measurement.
{"series": "Covers on the 1.02 nm (100) film of Al3Sc (L12) with both faces ending in Al", "what_changes": "the element on its upper face, at 6.0 atoms per nm²", "about": "These values are gathered from the members' own records, and the series may have further members that aren't given here. A pair of members is compared in the methods that have both. The methods disagree on it if two put it in opposite orders, each by more than any stated margin, and it's otherwise too close to tell if one is within that margin. Signs are counted likewise. A percentage is null where the mean size is within the margin. Agreement between methods doesn't show that they're right.", "quantities": [{"quantity": "the change in the ballistic conductance along [010], in % of the bare film's", "methods_and_checks": ["Plane-wave DFT in VASP, for perfect, free-standing cuts through the crystal, relaxed in r²SCAN, and scaled to each other method's lattice. The cover has one atom in each repeat of the bare film, or 6.0 per nm². It's perfectly ordered, so it changes the bands but scatters nothing. Its atoms lie 4.1 Å apart, in rows that are 4.1 Å apart and run at 0° to [010] and 45° to [011]. Sizes are nominal. The ballistic conductance counts the open channels at 300 K, and isn't a resistivity. It hasn't been checked against measurements."], "members": [{"member": "Cl", "r²SCAN": -24.0, "PBEsol": -23.0, "RPBE": -25.0}, {"member": "F", "r²SCAN": -21.0, "PBEsol": -22.0, "RPBE": -25.0}, {"member": "H", "r²SCAN": 14.0, "PBEsol": 15.0, "RPBE": 10.0}, {"member": "N", "r²SCAN": -14.0, "PBEsol": -13.0, "RPBE": -18.0}, {"member": "O", "r²SCAN": -17.0, "PBEsol": -17.0, "RPBE": -20.0}], "agreement": {"margin": 3.0, "all methods": {"on_each_member's_sign": {"agree": 5, "disagree": 0}, "on_each_pair's_order": {"agree": 8, "disagree": 0, "too_close_to_tell": 2}}, "PBEsol against r²SCAN": {"on_each_member's_sign": {"agree": 5, "disagree": 0}, "on_each_pair's_order": {"agree": 8, "disagree": 0, "too_close_to_tell": 2}, "mean_difference": 0.4, "mean_absolute_difference_as_percent_of_the_mean_size": 4.4, "mean_absolute_difference_in_changes_between_members_as_percent_of_their_mean_size": 6.0}, "RPBE against r²SCAN": {"on_each_member's_sign": {"agree": 5, "disagree": 0}, "on_each_pair's_order": {"agree": 8, "disagree": 0, "too_close_to_tell": 2}, "mean_difference": -3.2, "mean_absolute_difference_as_percent_of_the_mean_size": 17.8, "mean_absolute_difference_in_changes_between_members_as_percent_of_their_mean_size": 8.4}}}, {"quantity": "the change in the ballistic conductance along [011], in % of the bare film's", "methods_and_checks": ["Plane-wave DFT in VASP, for perfect, free-standing cuts through the crystal, relaxed in r²SCAN, and scaled to each other method's lattice. The cover has one atom in each repeat of the bare film, or 6.0 per nm². It's perfectly ordered, so it changes the bands but scatters nothing. Its atoms lie 4.1 Å apart, in rows that are 4.1 Å apart and run at 0° to [010] and 45° to [011]. Sizes are nominal. The ballistic conductance counts the open channels at 300 K, and isn't a resistivity. It hasn't been checked against measurements."], "members": [{"member": "Cl", "r²SCAN": -26.0, "PBEsol": -24.0, "RPBE": -27.0}, {"member": "F", "r²SCAN": -29.0, "PBEsol": -30.0, "RPBE": -33.0}, {"member": "H", "r²SCAN": 10.0, "PBEsol": 12.0, "RPBE": 8.0}, {"member": "N", "r²SCAN": -16.0, "PBEsol": -16.0, "RPBE": -20.0}, {"member": "O", "r²SCAN": -15.0, "PBEsol": -14.0, "RPBE": -18.0}], "agreement": {"margin": 3.0, "all methods": {"on_each_member's_sign": {"agree": 5, "disagree": 0}, "on_each_pair's_order": {"agree": 8, "disagree": 0, "too_close_to_tell": 2}}, "PBEsol against r²SCAN": {"on_each_member's_sign": {"agree": 5, "disagree": 0}, "on_each_pair's_order": {"agree": 8, "disagree": 0, "too_close_to_tell": 2}, "mean_difference": 0.8, "mean_absolute_difference_as_percent_of_the_mean_size": 6.2, "mean_absolute_difference_in_changes_between_members_as_percent_of_their_mean_size": 9.0}, "RPBE against r²SCAN": {"on_each_member's_sign": {"agree": 5, "disagree": 0}, "on_each_pair's_order": {"agree": 8, "disagree": 0, "too_close_to_tell": 2}, "mean_difference": -2.8, "mean_absolute_difference_as_percent_of_the_mean_size": 14.6, "mean_absolute_difference_in_changes_between_members_as_percent_of_their_mean_size": 9.0}}}]}